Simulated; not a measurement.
{"series": "On SnF₄(001), one Sn atom takes one NMe₃ after another", "what_changes": "their number", "about": "These values are gathered from the members' own records, and the series may have further members that aren't given here. A pair of members is compared in the methods that have both. The methods disagree on it if two put it in opposite orders, each by more than any stated margin, and it's otherwise too close to tell if one is within that margin. Signs are counted likewise. A percentage is null where the mean size is within the margin. Agreement between methods doesn't show that they're right.", "quantities": [{"quantity": "the energy to take up the last ligand, in eV", "methods_and_checks": ["A model of a step in thermal atomic layer etching. Materials and reagents are varied systematically, so this pair needn't be a known or workable etch. Each value is the energy of its equation's right side less the left, so a large positive one is a very unfavourable step. What isn't in square brackets is a gas. Each gas is the one written molecule, though some would condense or form dimers, as those of Al and Ga do strongly. Plane-wave PAW DFT, with no zero-point terms. Learned potentials proposed the structures, r²SCAN+rVV10 converged them, and any other method is a single point on those. RPBE has no dispersion term, so can put a state that dispersion binds, as it does a large adsorbed molecule, far too high. This sort of step hasn't been checked against measurements on surfaces. With two or more ligands on the atom, one search alone can miss a far lower form. "], "members": [{"member": "1", "note": "[surface] + NMe₃ → [Sn with 1 NMe₃]. NMe₃ is trimethylamine.", "r²SCAN+rVV10": -1.93, "HSE06-D3(BJ)": -1.6, "rev-vdW-DF2": -1.95, "RPBE": -0.93, "ωB97M-V": -1.9}, {"member": "2", "note": "[Sn with 1 NMe₃] + NMe₃ → [Sn with 2 NMe₃]. With 2 NMe₃, the Sn atom has moved 3.6 Å from its site, and is already partly removed. In r²SCAN+rVV10 the last NMe₃'s uptake costs energy. Only forms that hold it on this Sn atom were counted, so that state may be a forced one, whose energy includes the cost of opening the site, or a lower form was missed. The bonds that tie the atom to the surface fall from 5 to 2. NMe₃ is trimethylamine. By a learned potential, the surface with 2 NMe₃ on its Sn atom is metastable by about 1.1 eV.", "r²SCAN+rVV10": 0.44, "HSE06-D3(BJ)": 0.28, "rev-vdW-DF2": 0.3, "ωB97M-V": 0.4}]}, {"quantity": "the energy for the atom to leave with its ligands, in eV", "methods_and_checks": ["A model of a step in thermal atomic layer etching. Materials and reagents are varied systematically, so this pair needn't be a known or workable etch. Each value is the energy of its equation's right side less the left, so a large positive one is a very unfavourable step. What isn't in square brackets is a gas. Each gas is the one written molecule, though some would condense or form dimers, as those of Al and Ga do strongly. Plane-wave PAW DFT, with no zero-point terms. Learned potentials proposed the structures, r²SCAN+rVV10 converged them, and any other method is a single point on those. RPBE has no dispersion term, so can put a state that dispersion binds, as it does a large adsorbed molecule, far too high. This sort of step hasn't been checked against measurements on surfaces. With two or more ligands on the atom, one search alone can miss a far lower form. "], "members": [{"member": "1", "note": "[Sn with 1 NMe₃] → [vacancy] + SnF₄(NMe₃).", "r²SCAN+rVV10": 4.84, "HSE06-D3(BJ)": 4.19, "rev-vdW-DF2": 3.8, "RPBE": 1.5, "ωB97M-V": 4.64}, {"member": "2", "note": "[Sn with 2 NMe₃] → [vacancy] + SnF₄(NMe₃)₂. With 2 NMe₃, the Sn atom has moved 3.6 Å from its site, and is already partly removed. In r²SCAN+rVV10 the last NMe₃'s uptake costs energy. Only forms that hold it on this Sn atom were counted, so that state may be a forced one, whose energy includes the cost of opening the site, or a lower form was missed. The bonds that tie the atom to the surface fall from 5 to 2. By a learned potential, the surface with 2 NMe₃ on its Sn atom is metastable by about 1.1 eV.", "r²SCAN+rVV10": 2.98, "HSE06-D3(BJ)": 2.7, "rev-vdW-DF2": 2.29, "ωB97M-V": 2.87}]}, {"quantity": "the energy of the whole removal from this site, in eV", "methods_and_checks": ["A model of a step in thermal atomic layer etching. Materials and reagents are varied systematically, so this pair needn't be a known or workable etch. Each value is the energy of its equation's right side less the left, so a large positive one is a very unfavourable step. What isn't in square brackets is a gas. Each gas is the one written molecule, though some would condense or form dimers, as those of Al and Ga do strongly. Plane-wave PAW DFT, with no zero-point terms. Learned potentials proposed the structures, r²SCAN+rVV10 converged them, and any other method is a single point on those. RPBE has no dispersion term, so can put a state that dispersion binds, as it does a large adsorbed molecule, far too high. This sort of step hasn't been checked against measurements on surfaces. With two or more ligands on the atom, one search alone can miss a far lower form. "], "members": [{"member": "1", "note": "[surface] + NMe₃ → [vacancy] + SnF₄(NMe₃).", "r²SCAN+rVV10": 2.91, "HSE06-D3(BJ)": 2.59, "rev-vdW-DF2": 1.85, "RPBE": 0.57, "ωB97M-V": 2.74}, {"member": "2", "note": "[surface] + 2 NMe₃ → [vacancy] + SnF₄(NMe₃)₂.", "r²SCAN+rVV10": 1.49, "HSE06-D3(BJ)": 1.37, "rev-vdW-DF2": 0.64, "RPBE": -0.03, "ωB97M-V": 1.37}], "agreement": {"margin": 0.03, "all methods but RPBE": {"on_each_member's_sign": {"agree": 2, "disagree": 0}, "on_each_pair's_order": {"agree": 1, "disagree": 0}}, "all methods": {"on_each_member's_sign": {"agree": 1, "disagree": 0, "too_close_to_tell": 1}, "on_each_pair's_order": {"agree": 1, "disagree": 0}}, "HSE06-D3(BJ) against r²SCAN+rVV10": {"on_each_member's_sign": {"agree": 2, "disagree": 0}, "on_each_pair's_order": {"agree": 1, "disagree": 0}, "mean_difference": -0.22, "mean_absolute_difference_as_percent_of_the_mean_size": 10.0, "mean_absolute_difference_in_changes_between_members_as_percent_of_their_mean_size": 14.1}, "rev-vdW-DF2 against r²SCAN+rVV10": {"on_each_member's_sign": {"agree": 2, "disagree": 0}, "on_each_pair's_order": {"agree": 1, "disagree": 0}, "mean_difference": -0.955, "mean_absolute_difference_as_percent_of_the_mean_size": 43.4, "mean_absolute_difference_in_changes_between_members_as_percent_of_their_mean_size": 14.8}, "ωB97M-V against r²SCAN+rVV10": {"on_each_member's_sign": {"agree": 2, "disagree": 0}, "on_each_pair's_order": {"agree": 1, "disagree": 0}, "mean_difference": -0.145, "mean_absolute_difference_as_percent_of_the_mean_size": 6.6, "mean_absolute_difference_in_changes_between_members_as_percent_of_their_mean_size": 3.5}, "RPBE against r²SCAN+rVV10": {"on_each_member's_sign": {"agree": 1, "disagree": 0, "too_close_to_tell": 1}, "on_each_pair's_order": {"agree": 1, "disagree": 0}, "mean_difference": -1.93, "mean_absolute_difference_as_percent_of_the_mean_size": 87.7, "mean_absolute_difference_in_changes_between_members_as_percent_of_their_mean_size": 57.7}}}, {"quantity": "the energy of the whole removal from the bulk crystal, in eV", "methods_and_checks": ["A model of a step in thermal atomic layer etching. Materials and reagents are varied systematically, so this pair needn't be a known or workable etch. Each value is the energy of its equation's right side less the left, so a large positive one is a very unfavourable step. What isn't in square brackets is a gas. Each gas is the one written molecule, though some would condense or form dimers, as those of Al and Ga do strongly. Plane-wave PAW DFT, with no zero-point terms. Learned potentials proposed the structures, r²SCAN+rVV10 converged them, and any other method is a single point on those. RPBE has no dispersion term, so can put a state that dispersion binds, as it does a large adsorbed molecule, far too high. This sort of step hasn't been checked against measurements on surfaces. With two or more ligands on the atom, one search alone can miss a far lower form. "], "members": [{"member": "1", "note": "[Sn's share of the crystal] + NMe₃ → SnF₄(NMe₃).", "r²SCAN+rVV10": 0.48, "HSE06-D3(BJ)": 0.29, "rev-vdW-DF2": 0.04, "RPBE": -0.6, "ωB97M-V": 0.41}, {"member": "2", "note": "[Sn's share of the crystal] + 2 NMe₃ → SnF₄(NMe₃)₂.", "r²SCAN+rVV10": -0.94, "HSE06-D3(BJ)": -0.93, "rev-vdW-DF2": -1.17, "RPBE": -1.21, "ωB97M-V": -0.97}], "agreement": {"margin": 0.03, "all methods but RPBE": {"on_each_member's_sign": {"agree": 2, "disagree": 0}, "on_each_pair's_order": {"agree": 1, "disagree": 0}}, "all methods": {"on_each_member's_sign": {"agree": 1, "disagree": 1}, "on_each_pair's_order": {"agree": 1, "disagree": 0}}, "HSE06-D3(BJ) against r²SCAN+rVV10": {"on_each_member's_sign": {"agree": 2, "disagree": 0}, "on_each_pair's_order": {"agree": 1, "disagree": 0}, "mean_difference": -0.09, "mean_absolute_difference_as_percent_of_the_mean_size": 14.1, "mean_absolute_difference_in_changes_between_members_as_percent_of_their_mean_size": 14.1}, "rev-vdW-DF2 against r²SCAN+rVV10": {"on_each_member's_sign": {"agree": 2, "disagree": 0}, "on_each_pair's_order": {"agree": 1, "disagree": 0}, "mean_difference": -0.335, "mean_absolute_difference_as_percent_of_the_mean_size": 47.2, "mean_absolute_difference_in_changes_between_members_as_percent_of_their_mean_size": 14.8}, "ωB97M-V against r²SCAN+rVV10": {"on_each_member's_sign": {"agree": 2, "disagree": 0}, "on_each_pair's_order": {"agree": 1, "disagree": 0}, "mean_difference": -0.05, "mean_absolute_difference_as_percent_of_the_mean_size": 7.0, "mean_absolute_difference_in_changes_between_members_as_percent_of_their_mean_size": 2.8}, "RPBE against r²SCAN+rVV10": {"on_each_member's_sign": {"agree": 1, "disagree": 1}, "on_each_pair's_order": {"agree": 1, "disagree": 0}, "mean_difference": -0.675, "mean_absolute_difference_as_percent_of_the_mean_size": 95.1, "mean_absolute_difference_in_changes_between_members_as_percent_of_their_mean_size": 57.0}}}]}